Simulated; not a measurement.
{"series": "Core-level shifts of Ta in rutile SnO₂", "what_changes": "its site, its partner and the charge", "about": "These values are gathered from the members' own records, and the series may have further members that aren't given here. A pair of members is compared in the methods that have both. The methods disagree on it if two put it in opposite orders, each by more than any stated margin, and it's otherwise too close to tell if one is within that margin. Signs are counted likewise. A percentage is null where the mean size is within the margin. Agreement between methods doesn't show that they're right.", "quantities": [{"quantity": "its Ta 4f shift, against the line of Ta_Sn(+1) in the same crystal, in eV", "methods_and_checks": ["Each is a ΔSCF shift in VASP, with a whole core hole, on r²SCAN's structure in a cell of 120 sites, and is positive for a higher binding energy. A small v is a vacancy. This method missed its lab check: r²SCAN's shifts of hosts' atoms were a mean 56% off those measured for the same bonds at surfaces, at interfaces and in films, mostly too large at charged defects and too small at neutral ones, and its shifts of guests were 89% off. That of Si–H in silicon had the wrong sign, and no metal's line was checked. In our test on one pair of gas molecules, the frozen core of this PAW file for Ta made the Ta 4f shift 16% larger than all-electron ΔSCF's in PySCF."], "members": [{"member": "Al_Sn–Ta_Sn(0)", "note": "The Ta has 6 O at 1.95 to 2.07 Å.", "r²SCAN": -0.45, "HSE06": -0.47, "PBEsol": -0.42}, {"member": "Ga_Sn–Ta_Sn(0)", "note": "The Ta has 6 O at 1.93 to 2.06 Å.", "r²SCAN": -0.55, "HSE06": -0.57, "PBEsol": -0.52}, {"member": "N_O–Ta_Sn(0)", "note": "The Ta has 1 N at 1.89 Å and 5 O at 2.01 to 2.15 Å.", "r²SCAN": -1.24, "HSE06": -1.33, "PBEsol": -1.13}, {"member": "Ta_Sn–Zn_Sn(-1)", "note": "The Ta has 6 O at 1.88 to 2.10 Å.", "r²SCAN": -1.2, "HSE06": -1.24, "PBEsol": -1.13}, {"member": "Ta_Sn–v_Sn(-3)", "note": "The Ta has 6 O at 1.83 to 2.15 Å.", "r²SCAN": -2.23, "HSE06": -2.33, "PBEsol": -2.11}], "agreement": {"margin": 0.1, "all methods": {"on_each_member's_sign": {"agree": 5, "disagree": 0}, "on_each_pair's_order": {"agree": 8, "disagree": 0, "too_close_to_tell": 2}}, "HSE06 against r²SCAN": {"on_each_member's_sign": {"agree": 5, "disagree": 0}, "on_each_pair's_order": {"agree": 8, "disagree": 0, "too_close_to_tell": 2}, "mean_difference": -0.054, "mean_absolute_difference_as_percent_of_the_mean_size": 4.8, "mean_absolute_difference_in_changes_between_members_as_percent_of_their_mean_size": 5.4}, "PBEsol against r²SCAN": {"on_each_member's_sign": {"agree": 5, "disagree": 0}, "on_each_pair's_order": {"agree": 8, "disagree": 0, "too_close_to_tell": 2}, "mean_difference": 0.072, "mean_absolute_difference_as_percent_of_the_mean_size": 6.3, "mean_absolute_difference_in_changes_between_members_as_percent_of_their_mean_size": 6.1}}}]}